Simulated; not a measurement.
{"reaction": "IrF6 + SiH2Cl2 → IrHF5 + SiHCl2F", "what": "Exchange of ligands in the gas: F on Ir changes places with H on the Si of SiH2Cl2.", "about": "One reaction of two uncharged molecules in the gas. The first is a precursor for atomic layer or chemical vapour deposition, a fragment of one or the product of its earlier exchanges, and the other a co-reactant, etchant, by-product or radical that it may meet. Such reactions run where doses overlap, and are only analogues of those on a surface. The reaction was listed by rule, so the same pair may react faster in another way, and its molecules may never have been made. Each is taken as a monomer, though some, such as BH3 and many of Al's, dimerise. Formulas show which atoms are joined, and no multiple bonds.", "method": {"program": "PySCF 2.15.1, in Gaussian basis sets with density fitting. Elements beyond Kr have scalar-relativistic core potentials, and lighter ones no relativity.", "search": "The learned potential OrbMol-v2 searched each molecule's shapes, conformers and spins. It sought the path from random guesses with the bonds half made, and by drawing the free molecules together, and followed each saddle down on both sides. Isomers of one complex are taken to interconvert freely.", "structures": "The lowest few forms of each molecule and the lowest path's saddles were relaxed in ωB97X-D3(BJ), in def2-TZVP with def2-SVP on C and H. So were that path's intermediates, and the reactants' complex and the deepest one where the potential binds them by over 34 kJ/mol, in one whole spin. That functional also gave the harmonic vibrations (by finite differences), the dipoles, the Mayer bond orders and the Hirshfeld charges, whose free atoms are spherical, spin-restricted Hartree–Fock ones.", "energies": "Single points on those structures in def2-TZVPD, with no counterpoise correction. ωB97M-V is the main method, and each molecule has the spin that is lowest in it. Open shells are unrestricted, and so is a singlet saddle, pair's complex or molecule with a partly filled d shell, where ωB97X-D3(BJ) finds that lower. Those states were tested for stability only in that functional, from which the others start. The d⁰ molecules of Cr, Ru and Os were tested too, unless a doubt says otherwise, but are taken as open shells only where all four functionals prefer that by 8 kJ/mol or more, since exact exchange favours it. Other singlet molecules are restricted and untested. r²SCAN has no exact exchange, and usually puts barriers too low. Spin–orbit coupling is left out, but for the levels of free O, OH and halogen atoms, which are from separate first-order PBE0 runs in our DFT code.", "CCSD(T)": "On restricted Hartree–Fock orbitals with a frozen core, in def2-TZVPP, plus MP2's change on going to def2-QZVPP. It isn't extrapolated to a complete basis. Transition metals' outer s and p shells, and the d shells of Ga to Br and In to I, are correlated in these valence bases with no counterpoise correction, which overbinds their saddles and complexes (by up to 26 kJ/mol, or 39%, in a few tests in MP2).", "thermal_terms": "Ideal gases at 1 bar, of rigid rotors with unscaled harmonic vibrations, each in one conformer. The entropy of modes under about 100 cm⁻¹ is damped by Grimme's formula. All the methods share these terms."}, "known_errors": ["Against measurements on small molecules, ωB97M-V missed three of our five marks. Its reaction enthalpies are off by 7 kJ/mol on average (8%) in 27 cases with no transition metal, which passed, and by 20 (24%) in 14 with one, which missed. Its 16 rates of abstraction are off threefold on average, which passed. Its 12 other rates are off twentyfold, and their changes between like cases by 106%, which missed. The worst are its only two of transition metals: Ti(NMe2)4 with NH3 is ten million times too slow, for no known reason, and Fe(CO)4 with H2, which changes spin, 20,000 times too fast. Its 20 activation energies are off by 7 kJ/mol (42%), which missed. In that order CCSD(T), which lacks that Ti case, is off by 6%, 16%, elevenfold, eightfold and 21%. Four more cases have no calculated rate. Nearly all the rates are of silanes and germanes, and none is of Mo, W, Ru, Rh or Ir, nor of an exchange between centres, a silylation, an addition to an oxo or a transfer of O.", "In 47 random cases with a rate, most of them small, a separate search from other random starts gave one over ten times higher in 1 (2%), by 300,000 times, and over ten times lower in 2.", "DFT refines only the potential's lowest saddle for a stage, unless that fails. "], "molecules": {"IrF6": {"spin": "quartet", "reacting_bonds": ["Ir–F 1.83 Å, order 0.96"], "charges_e": ["Ir +0.87"], "dipole_D": 0.0, "symmetry_number": 24}, "SiH2Cl2": {"spin": "singlet", "reacting_bonds": ["Si–H 1.47 Å, order 0.94"], "charges_e": ["Si +0.35"], "dipole_D": 1.23, "symmetry_number": 2}, "IrHF5": {"spin": "quartet", "reacting_bonds": ["Ir–H 1.59 Å, order 0.88"], "charges_e": ["Ir +0.77"], "dipole_D": 2.1, "symmetry_number": 4}, "SiHCl2F": {"spin": "singlet", "reacting_bonds": ["Si–F 1.59 Å, order 1.15"], "charges_e": ["Si +0.43"], "dipole_D": 1.05, "symmetry_number": 1}}, "reaction_enthalpy_at_298_K_kJ_mol": {"ωB97M-V": -161.2, "PW6B95-D3(BJ)": -154.2, "PBE0-D3(BJ)": -149.7, "r²SCAN-D4": -140.2, "CCSD(T)": -166.3, "range": "26.1 kJ/mol, 17% of their mean size", "signs": "agree"}, "of_which_zero_point_kJ_mol": -1.2, "reaction_entropy_at_298_K_J_mol_K": 36.8, "ωB97M-V_reaction_free_energy_at_1_bar_kJ_mol": {"100 °C": -174.7, "200 °C": -177.9, "300 °C": -181.1, "400 °C": -184.2}, "paths": [{"whole_spin": "quartet", "tries": 240, "path": "None was found, which doesn't show that the reaction is slow.", "lowest_complexes_found": [{"what": "the products' complex", "enthalpy_over_the_free_reactants_at_298_K_kJ_mol": {"ωB97M-V": -168.6, "PW6B95-D3(BJ)": -162.4, "PBE0-D3(BJ)": -155.9, "r²SCAN-D4": -146.1, "range": "22.5 kJ/mol, 14% of their mean size", "signs": "agree"}, "entropy_at_298_K_J_mol_K": -102.3, "parting": ["Ir–F 4.75 Å, order 0.00", "Si–H 3.99 Å, order 0.00"], "forming": ["Ir–H 1.59 Å, order 0.88", "Si–F 1.58 Å, order 1.16"], "charge_on_the_first_reactants_atoms_e": -0.19, "spin_on_them": 3.01}]}], "doubts": ["An open 5d shell has strong spin–orbit coupling, which is left out, and can move these energies by tens of kJ/mol."], "run_times": ["search over shapes, conformers and spins, with the learned potential OrbMol-v2, 4 runs (5 to 7 atoms): 12 to 36 s each on 4 vCPUs (Intel Xeon).", "ωB97X-D3(BJ) relaxations and vibrations, and single points in four functionals, in PySCF, 2 runs (7 atoms): 3,245 to 5,098 s each on 16 vCPUs (AMD EPYC).", "ωB97X-D3(BJ) relaxations and vibrations, and single points in four functionals, in PySCF, 2 runs (5 atoms): 66 to 121 s each on 4 vCPUs (AMD EPYC, Intel Xeon).", "search for a reaction's path, with the learned potential OrbMol-v2, 2 runs (12 atoms): 453 to 677 s each on 16 vCPUs (AMD EPYC).", "ωB97X-D3(BJ) relaxation of a complex, its vibrations, and single points in four functionals, in PySCF (12 atoms): 2,922 s on 16 vCPUs (AMD EPYC).", "CCSD(T) in a triple-zeta basis, and MP2 in that and a quadruple-zeta one, in PySCF, 2 runs (7 atoms): 3,029 to 3,116 s each on 16 vCPUs (AMD EPYC).", "CCSD(T) in a triple-zeta basis, and MP2 in that and a quadruple-zeta one, in PySCF, 2 runs (5 atoms): 63 to 154 s each on 4 vCPUs (AMD EPYC)."]}